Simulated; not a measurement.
{"film": "amorphous In–Ga–Zn oxide (In:Ga:Zn = 2:2:1)", "defect": "an added H₂ molecule", "series": "H₂ molecules in amorphous In–Ga–Zn oxide (In:Ga:Zn = 2:2:1), from site to site", "method": "Plane-wave PAW DFT in our DFT code, at the one k-point (¼, ¼, ¼) and at the film's own fixed lattice. r²SCAN found the structures, with the middle of a smooth cutoff at 330 eV in the searches and then at 540 eV. HSE06, DD-PBE0 and HISS are single points at those structures, at 510 eV. DD-PBE0 has 1/ε∞ = 0.278 of exact exchange, by the film's calculated ε∞, and HISS is a double range-separated hybrid. An even number of electrons was relaxed without spin, and then tested for a lower magnetic state in r²SCAN, but in the hybrids only at saddles with a narrow gap. \"HSE06, relaxed\" is no single point, but has each structure converged again in HSE06. At each charge DFT relaxed starting structures about the site, and for a full shell that stayed there a learned potential proposed more. The lowest form at the site was taken, which needn't be the lowest in the cell. Where hops were searched, it then settled, step by step, into any lower minimum that it reaches with its electrons kept, either over less than 0.2 eV or, if that minimum is no hop away, by a way no higher than its lowest hop. Values are for the settled form unless they say otherwise. Only intact H₂ was searched, and a split pair may lie lower. Its turning is treated as a harmonic vibration, which is crude in a wide void. A hop moves an O or H by over 1.5 Å to another site, or changes what an H is bonded to. It keeps any trapped electrons at every minimum and saddle on its way, and in r²SCAN has a barrier back of at least 0.15 eV. Its barrier is r²SCAN's highest saddle over the start, with no zero-point energy or correction for images. Where it has several, those within 0.1 eV of that one were tested too, and some lower ones, as where its prefactor is large. Its rate adds the waiting time over any of them that lengthens the wait by a quarter or more in some method. An untested one may still be the slowest. A rate is along that one way, and counts no time in any minimum but the start. A hop's end may fall further. A single hop may be undone, so these aren't the activation energies of diffusion. Climbing-image nudged elastic bands (NEBs) ran towards the likeliest neighbouring minima. A saddle was sought at each hump, and any that converged was relaxed down both sides, until saddles, or NEBs with no hump, joined the two ends, or a few rounds had run. The lowest hops found are given, with each sort of end in turn. Rates are from harmonic transition-state theory with quantum modes and no thermal expansion, times Skodje and Truhlar's tunnelling factor for a parabolic barrier. A prefactor is one saddle's rate divided by exp(−barrier/kT), so it includes the zero-point energy, which the barrier leaves out. Every method's rate has r²SCAN's prefactor, in which any other mode within 15 cm⁻¹ of zero counts as 15. The modes are the whole cell's, at the lower cutoff. Structures and charges are r²SCAN's. In, Ga and Zn count as bonded to O within 2.65, 2.35 and 2.5 Å, and to H within 2.45, 2.2 and 2.25. A bond to O is broken or made if it passes that by 0.15 Å on both sides. Coordinates are in Å from the O, the vacant site, the H or the middle of two H.", "film's_making": "The film is modelled by 8 cubic, periodic and stoichiometric cells of 168 atoms, with no surface and no hydrogen of their own. A learned potential cooled each from a melt, at 10 K/ps from 1,900 to 700 K, at no pressure. r²SCAN relaxed the cells to zero pressure, though a cube keeps a shear stress of about 1 GPa, and aged them: it put a vacancy (neutral, and +2) or a proton at each O, or a hydride beside each metal atom, relaxed, undid that and relaxed again, and kept any form that was over 0.04 eV lower with no O–O or metal–metal bond. A wider search can still find lower ones. A sputtered or ALD film isn't made so, and its structure may differ.", "known_errors": "At 34 sites r²SCAN's search was repeated with twice the effort and another seed. Of their 50 lowest barriers, 37 stayed within 0.05 eV. The rest moved by a median of 24%, and three several-fold, mostly as the defect began in another form. At the full cutoff and with opposite finite differences, 12 hops' r²SCAN prefactors moved by 0.08 of a decade (root mean square; 20%), but the harmonic approximation itself wasn't tested. Converged again in cells eight times as large, in r²SCAN at the lower cutoff, 61 barriers moved by 0.10 eV (root mean square; 12% of their mean), and most where the defect rearranges the film widely. Nine more had saddles whose filled level lay over r²SCAN's conduction edge or within 0.3 eV of it, and at least four of those ionised. Even with their electrons kept at the defect, the nine fell by 25% on average (17% in HSE06 at those structures), and two by over 75%. At the same structures, 31 r²SCAN barriers differed in VASP by 0.05 eV (root mean square; 6%). Against the RPA at the same structures, 36 barriers of defects with H were on average 12% lower in r²SCAN, and 7 to 8% in HSE06 and DD-PBE0, while HISS's scattered by 12%. For 24 of bare vacancies, the root mean square difference was 5% in HSE06 and DD-PBE0, 10% in r²SCAN and 14% in HISS.", "lab_check": "We found no measured barrier or rate that is known to be this defect's, so these values are unchecked. Models of films' anneals and transistors' drift that were built on like calculations have missed their tests against measurements.", "cell": {"atoms": "In28 Ga28 Zn14 O98", "side_Å": 12.82, "film's_density_g/cm³": 5.88}, "site": "cell 5, site 74, an O that was chosen beside its cell's widest void", "charges": [{"charge": "0", "start": {"hydrogen_is": "H₂", "hydrogen": [{"nearest_O_Å": 2.322, "other_H_Å": 0.751, "Bader_charge_e": 0.0}, {"nearest_O_Å": 2.146, "other_H_Å": 0.751, "Bader_charge_e": -0.03}]}, "search": "33 relaxations at neighbouring places, 35 NEBs and 44 saddles", "hops": [{"hop": "from H₂ to one H on metal and a hydroxyl", "saddles_on_the_way": 2, "H_moves_Å": [3.99, 2.06], "film's_change": {"furthest_move": "O by 0.38 Å"}, "saddle": {"its_unstable_mode_moves_most": "H", "hydrogen": [{"nearest_O_Å": 2.375, "its_metals": "In at 2.29 Å (5 O)", "other_H_Å": 0.755, "Bader_charge_e": -0.1}, {"nearest_O_Å": 1.979, "its_metals": "In at 2.39 Å (5 O)", "other_H_Å": 0.755, "Bader_charge_e": 0.08}], "atoms_within_3.5_Å_of_the_moving_H_xyz": "H 0.00 0.00 0.00; H 0.13 -0.74 -0.07; In -1.74 -0.52 1.39; Ga 1.20 1.50 1.38; O 1.88 0.45 -1.38; O -0.17 0.64 2.28; O -2.18 1.01 -0.12; O 0.59 -2.32 -1.17; Ga 0.58 1.04 -2.55; O -2.09 -1.94 -0.05; Ga 2.13 -1.38 -1.39; O -0.82 -0.12 -2.85; O 2.87 0.96 0.95; In -1.41 -2.15 -2.00; O 0.92 3.14 0.48", "imaginary_wavenumber_cm⁻¹": 119}, "end": {"hydrogen_is": "one H on metal and a hydroxyl", "hydrogen": [{"nearest_O_Å": 0.969, "next_O_Å": 2.53, "between_those_O_Å": 2.74, "nearest_O's_metals": "Ga at 1.99 Å (4 O), In at 2.15 Å (6 O), In at 2.39 Å (5 O)", "other_H_Å": 2.018, "Bader_charge_e": 0.59}, {"nearest_O_Å": 2.402, "its_metals": "Ga at 1.61 Å (4 O)", "other_H_Å": 2.018, "Bader_charge_e": -0.47}]}, "end_over_the_start_eV": {"r²SCAN": -0.3, "HSE06": -0.35, "DD-PBE0": -0.36, "HISS": -0.35, "HSE06, relaxed": -0.36}, "barrier_eV": {"r²SCAN": 0.27, "HSE06": 0.26, "DD-PBE0": 0.26, "HISS": 0.25, "HSE06, relaxed": 0.27}, "barrier's_range_across_methods": {"eV": 0.02, "percent_of_their_mean": 7}, "zero-point_change_eV": 0.01, "other_saddles_that_slow_it": [{"over_r²SCAN's_highest_eV": {"r²SCAN": -0.03, "HSE06": -0.02, "DD-PBE0": -0.01, "HISS": 0.03}, "imaginary_wavenumber_cm⁻¹": 227, "zero-point_change_eV": -0.01, "prefactor_THz": {"100 °C": 3.9, "250 °C": 3.1, "400 °C": 2.5}}], "rates": {"100 °C": {"prefactor_THz": 2.0, "log10_of_the_rate_per_second": {"r²SCAN": 8.6, "HSE06": 8.6, "DD-PBE0": 8.6, "HISS": 8.5, "HSE06, relaxed": 8.6}, "range_in_decades": 0.1, "H's_rate_over_D's": 1.3}, "250 °C": {"prefactor_THz": 2.1, "log10_of_the_rate_per_second": {"r²SCAN": 9.6, "HSE06": 9.6, "DD-PBE0": 9.6, "HISS": 9.5, "HSE06, relaxed": 9.6}, "range_in_decades": 0.1, "H's_rate_over_D's": 1.3}, "400 °C": {"prefactor_THz": 2.2, "log10_of_the_rate_per_second": {"r²SCAN": 10.1, "HSE06": 10.1, "DD-PBE0": 10.1, "HISS": 10.1, "HSE06, relaxed": 10.1}, "range_in_decades": 0.1, "H's_rate_over_D's": 1.4}}, "notes": ["Its rates, and H's over D's (in r²SCAN), count the other saddle given too, while the barrier and the prefactor beside them are those of r²SCAN's highest alone. A height over it is from single points at both saddles, as the search left them, with spin tested only at a narrow gap. Relaxed HSE06 takes HSE06's."]}, {"hop": "from H₂ to one H on metal and a hydroxyl", "saddles_on_the_way": 1, "H_moves_Å": [1.95, 1.34], "film's_change": {"furthest_move": "O by 0.38 Å"}, "saddle": {"its_unstable_mode_moves_most": "H", "hydrogen": [{"nearest_O_Å": 2.21, "its_metals": "In at 2.01 Å (5 O)", "other_H_Å": 0.939, "Bader_charge_e": -0.4}, {"nearest_O_Å": 1.281, "next_O_Å": 2.5, "between_those_O_Å": 2.88, "nearest_O's_metals": "Ga at 1.86 Å (4 O), In at 2.25 Å (6 O), In at 2.35 Å (6 O)", "other_H_Å": 0.939, "Bader_charge_e": 0.38}], "atoms_within_3.5_Å_of_the_moving_H_xyz": "H 0.00 0.00 0.00; H 0.00 0.59 0.73; O 0.26 -0.76 -1.00; Ga 1.88 0.10 -1.28; In -1.88 0.91 1.37; O -2.45 -0.53 -0.02; O 1.52 1.91 -1.21; In -1.78 -0.71 -1.96; In 1.45 -2.30 0.32; O 2.82 -0.67 0.07; Zn -2.03 -2.17 0.87; O -1.61 -1.02 2.61; O -1.12 1.31 -2.78; O -0.49 2.20 2.40; O -0.41 -3.27 0.61; O 1.58 -1.82 2.38; Ga 0.92 2.93 1.46; O -2.42 2.44 -0.10; Ga 0.27 2.47 -2.44", "imaginary_wavenumber_cm⁻¹": 608}, "end": {"hydrogen_is": "one H on metal and a hydroxyl", "hydrogen": [{"nearest_O_Å": 2.377, "its_metals": "Ga at 1.62 Å (4 O), In at 2.33 Å (5 O)", "other_H_Å": 2.336, "Bader_charge_e": -0.46}, {"nearest_O_Å": 0.993, "next_O_Å": 1.69, "between_those_O_Å": 2.54, "nearest_O's_metals": "Ga at 1.87 Å (4 O), In at 2.37 Å (6 O), In at 2.44 Å (6 O)", "other_H_Å": 2.336, "Bader_charge_e": 0.61}]}, "end_over_the_start_eV": {"r²SCAN": -0.11, "HSE06": -0.21, "DD-PBE0": -0.22, "HISS": -0.21, "HSE06, relaxed": -0.21}, "barrier_eV": {"r²SCAN": 0.35, "HSE06": 0.35, "DD-PBE0": 0.36, "HISS": 0.44, "HSE06, relaxed": 0.35}, "barrier's_range_across_methods": {"eV": 0.09, "percent_of_their_mean": 24}, "zero-point_change_eV": -0.05, "rates": {"100 °C": {"prefactor_THz": 20.0, "log10_of_the_rate_per_second": {"r²SCAN": 8.5, "HSE06": 8.6, "DD-PBE0": 8.4, "HISS": 7.4, "HSE06, relaxed": 8.6}, "range_in_decades": 1.2, "H's_rate_over_D's": 2.4}, "250 °C": {"prefactor_THz": 11.0, "log10_of_the_rate_per_second": {"r²SCAN": 9.6, "HSE06": 9.7, "DD-PBE0": 9.5, "HISS": 8.8, "HSE06, relaxed": 9.7}, "range_in_decades": 0.9, "H's_rate_over_D's": 2.1}, "400 °C": {"prefactor_THz": 7.1, "log10_of_the_rate_per_second": {"r²SCAN": 10.2, "HSE06": 10.2, "DD-PBE0": 10.1, "HISS": 9.6, "HSE06, relaxed": 10.3}, "range_in_decades": 0.7, "H's_rate_over_D's": 2.0}}}, {"hop": "H₂ moves to another place", "saddles_on_the_way": 3, "H_moves_Å": [2.05, 3.32], "film's_change": {"furthest_move": "O by 1.91 Å", "move_over_0.5_Å": "2 O, 1 Zn and 2 In", "bonds_broken": "2 In–O, 1 Ga–O and 1 Zn–O", "bonds_made": "2 In–O, 1 Ga–O and 2 Zn–O"}, "saddle": {"its_unstable_mode_moves_most": "O", "hydrogen": [{"nearest_O_Å": 2.143, "other_H_Å": 0.745, "Bader_charge_e": -0.01}, {"nearest_O_Å": 2.166, "other_H_Å": 0.745, "Bader_charge_e": -0.01}], "moving_O's_metals": "Ga at 1.78 Å (4 O), Zn at 1.86 Å (4 O)", "atoms_within_3.5_Å_of_the_moving_O_xyz": "O 0.00 0.00 0.00; Ga -0.43 -0.96 -1.43; Zn -0.76 1.63 0.51; H 1.15 0.93 -2.56; O -0.84 1.34 2.53; O 2.60 -1.48 -0.04; O 0.98 -1.20 -2.59; H 1.39 1.53 -2.19; O -2.03 -0.25 -2.34; O -0.93 -2.73 -1.17; O 2.26 1.57 1.48; In 3.08 0.57 -0.15; O -2.61 1.85 -0.23; O -2.90 -0.90 1.09; Ga -2.19 0.06 2.44; O 0.27 3.39 0.51; O 1.36 -1.06 3.00", "imaginary_wavenumber_cm⁻¹": 59}, "end": {"hydrogen_is": "H₂", "hydrogen": [{"nearest_O_Å": 2.091, "other_H_Å": 0.751, "Bader_charge_e": 0.04}, {"nearest_O_Å": 2.401, "other_H_Å": 0.751, "Bader_charge_e": -0.06}]}, "end_over_the_start_eV": {"r²SCAN": 0.2, "HSE06": 0.25, "DD-PBE0": 0.27, "HISS": 0.35, "HSE06, relaxed": 0.27}, "barrier_eV": {"r²SCAN": 0.41, "HSE06": 0.45, "DD-PBE0": 0.46, "HISS": 0.51, "HSE06, relaxed": 0.46}, "barrier's_range_across_methods": {"eV": 0.09, "percent_of_their_mean": 21}, "zero-point_change_eV": -0.03, "rates": {"100 °C": {"prefactor_THz": 17.0, "log10_of_the_rate_per_second": {"r²SCAN": 7.7, "HSE06": 7.1, "DD-PBE0": 7.0, "HISS": 6.4, "HSE06, relaxed": 7.0}, "range_in_decades": 1.3, "H's_rate_over_D's": 1.1}, "250 °C": {"prefactor_THz": 15.0, "log10_of_the_rate_per_second": {"r²SCAN": 9.2, "HSE06": 8.8, "DD-PBE0": 8.7, "HISS": 8.3, "HSE06, relaxed": 8.7}, "range_in_decades": 0.9, "H's_rate_over_D's": 1.0}, "400 °C": {"prefactor_THz": 15.0, "log10_of_the_rate_per_second": {"r²SCAN": 10.1, "HSE06": 9.8, "DD-PBE0": 9.7, "HISS": 9.4, "HSE06, relaxed": 9.7}, "range_in_decades": 0.7, "H's_rate_over_D's": 1.0}}}]}], "note_on_the_runs": "A run of rough relaxations has up to four, with the time of all and the steps of the longest.", "run_times": ["rough r²SCAN relaxations of a search, in our DFT code, 9 runs (170 atoms): 111 to 614 s each on 8 vCPUs (AMD EPYC).", "rough r²SCAN bands, with their saddles and descents, in our DFT code, 35 runs (170 atoms): 172 to 2,714 s each on 8 vCPUs (AMD EPYC, Intel Xeon).", "r²SCAN saddle search and single point, in our DFT code, 3 runs (170 atoms): 269 to 378 s each on 8 vCPUs (AMD EPYC, Intel Xeon).", "single points in HSE06, DD-PBE0, HISS, with the search for lower states, in our DFT code, 6 runs (170 atoms): 39 to 51 s each on one H200.", "HSE06 saddle search and single point, in our DFT code, 3 runs (170 atoms): 28 to 31 s each on one H200.", "r²SCAN relaxation and single point, in our DFT code, 3 runs (170 atoms): 212 to 313 s each on 8 vCPUs (AMD EPYC).", "HSE06 relaxation and single point, in our DFT code, 3 runs (170 atoms): 23 to 29 s each on one H200.", "the whole cell's rough r²SCAN force constants, by finite differences, in our DFT code, 4 runs (170 atoms): 170 to 215 s each on one H200.", "the whole cell's rough r²SCAN force constants, by finite differences, in our DFT code (170 atoms): 187 s on one H100.", "single points in r²SCAN, HSE06, DD-PBE0, HISS, with the search for lower states, in our DFT code, 2 runs (170 atoms): 40 to 48 s each on one H100."]}